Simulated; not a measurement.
{"material": "I4/mcm Co₂B(211) on P6₃/mmc MoS₂(0001)", "family": "metals on semiconductors and insulators", "design": {"substrate": "MoS2", "film": "Co2B", "fit": 1}, "method": "One abrupt interface between two stoichiometric slabs in vacuum, at 0 K, with the film strained to the substrate. Indices are on the axes of each space group's standard setting. Each crystal was relaxed beforehand in r²SCAN+rVV10 in VASP. The learned potential PET-MAD ranked its faces and endings, and with D3 chose the arrangement, and but for magnetic metals and some other magnets set the film's thinning and inner displacements and each slab's far face, which DFT holds as they are. r²SCAN+rVV10 in our DFT code (PAW, 480 eV, dipole correction) relaxed up to 6 Å on each side of the interface, and the same atoms of each slab alone, for up to three pairs of endings. The values are those of the pair with the highest work of separation less the cost of its two cuts, which is the potential's less what the bare slabs gain in DFT. Band edges are those of the unstrained bulk crystals in HSE06, plus any spin–orbit shift from r²SCAN in VASP, lined up by the atoms' potentials in each slab's middle, and followed to the interface along any field there.", "check_against_measurements": {"summary": "The barriers were compared with published measurements on 249 pairs, whatever face was measured and with a pair's two barriers related by its measured gap, and were 0.45 eV off for electrons and 0.53 for holes (root mean square), with the largest misses on wide gaps. Their differences between two substrates under one metal beat predicting none, though for electrons only narrowly without the gaps of over 5 eV, but those between two metals on one substrate didn't: they were 0.44 eV off against 0.38, though 70% of those measured at 0.2 eV or more had the right sign. The works were compared with those of 62 pairs, mostly from liquid drops on ceramics or glass and then raised by 28% (the median by which the solid metals' calculated surface energies exceed their liquids' measured surface tensions), and were 0.76 J/m² too high on average, most of all on nitrides, SiC and diamond, and their differences were worse than predicting none (1.04 against 0.54 J/m²). The dipole is unchecked. Where two metals' barriers were calculated to differ by 0.65 eV or more, the measured difference was typically a third of that, so a ranking of metals is the calculation's, and may not hold in real contacts. The 25 electron barriers that were calculated at 0.6 eV or less, with 1.5 eV or more for holes, were 0.5 eV too low on average. About a fifth of the library was added after this comparison: most of its magnets, ordered alloys and semimetals, every crystal of over 24 atoms, and those with Pr, Nd or a noble gas. Eleven electron barriers with those metals, seven of them Cr's, were then 0.77 eV off, or 0.43 without Cr on BN, which was 2.2 eV too low. Three more were stopped unfinished.", "properties": {"electron barrier": {"bar": "missed, with an error in a change of substrate of 0.63 eV, against a bar of 0.40 and 1.31 for predicting no change", "least_change_taken_as_resolved": "0.65 eV"}, "hole barrier": {"bar": "missed, with an error in a change of substrate of 0.80 eV, against a bar of 0.40 and 1.71 for predicting no change", "least_change_taken_as_resolved": "0.8 eV"}}, "failed": {"a barrier's change between two metals on one substrate": "an error of 0.44 eV, against a bar of 0.40 and 0.38 for predicting no change", "work of separation": "an error in a change of 1.04 J/m², against a bar of 0.45 and 0.54 for predicting no change"}}, "known_limit": "Against measurements of liquid metals on crystals with a gap, this method's works of separation did worse than predicting no change. They are those of ideal, clean faces, and can be many times the measured ones, above all on diamond, SiC and nitrides.", "warnings": ["Nothing tests how far the two crystals would react in time, or whether this interface could be grown. Other faces, endings or oxygen contents can give very different values."], "substrate": {"formula": "MoS2", "space_group": "P6_3/mmc", "lattice_lengths_A": [3.175, 3.175, 12.402], "face": "(0001)", "cells_in_the_ending": 1, "outer_planes_before_relaxing": "S, Mo at 1.6 Å", "on_the_relaxed_bare_face": "each element's outermost atom lies at a depth of 0.0 Å for S and 1.6 Å for Mo", "hse06_gap_eV": 1.45, "r2scan_rvv10_gap_without_spin_orbit_coupling_eV": 1.01, "spin_orbit_coupling_included": true, "bare_ionisation_energy_eV": 5.73, "bare_electron_affinity_eV": 4.29}, "film": {"formula": "Co2B", "space_group": "I4/mcm", "lattice_lengths_A": [4.914, 4.914, 4.244], "face": "(211)", "cells_in_the_ending": 1, "outer_planes_before_relaxing": "CoB, Co₂ at 0.5 Å, CoB at 0.9 Å, CoB at 2.0 Å", "on_the_relaxed_bare_face": "each element's outermost atom lies at a depth of 0.0 Å for B and 0.2 Å for Co", "note": "The lattice lengths are the unstrained crystal's, and the bare levels the strained film's.", "bare_work_function_eV": 4.97}, "fit": "2 cells of Co₂B(211) on 6 of MoS₂(0001), with [01-1] along [11-20], in 52.4 Å² and 144 atoms; the film is strained by +4.6% and −4.6% in the plane and +0.0% along its normal", "values": {"electron_barrier_eV": 0.59, "hole_barrier_eV": 0.86, "work_of_separation_J_per_m2": 0.93, "shortest_distance_across_A": 2.04, "interface_dipole_eV": 0.1}, "standard_errors": {}, "definitions": {"electron_barrier_eV": "The substrate's conduction edge less the Fermi level.", "hole_barrier_eV": "The Fermi level less the substrate's valence edge.", "work_of_separation_J_per_m2": "The energy to part the interface into two relaxed slabs, with the film still strained.", "shortest_distance_across_A": "The shortest distance between an atom of the substrate and one of the film.", "interface_dipole_eV": "How far joining raises the film's levels against the substrate's, from where a common vacuum level puts them."}, "search": ["the learned potential PET-MAD, with D3's dispersion, relaxed 32 placings, and has a work of separation of 1.30 J/m² for this one", "MoS₂ ends, before relaxing and in one cell of its face, in S, Mo at 1.6 Å", "Co₂B ends, before relaxing and in one cell of its face, in CoB, Co₂ at 0.5 Å, CoB at 0.9 Å, CoB at 2.0 Å", "the potential has no spin, and was given Ni in place of Co", "in the search, ferromagnetic Co₂B kept its bulk's structure throughout"], "other_endings": [], "bonding": "shortest distance across 2.04 Å (B–S, the film's atom first); contacts within 1.17 times their covalent radii and 0.7 Å of both atoms' shortest: B–S 3.8 per nm² at 2.04–2.12 Å, Co–S 7.6 per nm² at 2.15–2.45 Å", "structure": {"cell_A": [[-6.35, 0.0, 0.0], [1.587, -8.248, 0.0], [0.0, 0.0, 48.0]], "symbols": "S Mo S S Mo S S Mo S S Mo S S Mo S S Mo S S Mo S S Mo S S Mo S S Mo S S Mo S S Mo S S Mo S S Mo S S Mo S S Mo S S Mo S S Mo S S Mo S S Mo S S Mo S S Mo S S Mo S S Mo S B Co Co Co Co B B Co Co Co Co B B Co Co Co Co B B Co Co Co Co B B Co Co Co Co B B Co Co Co Co B B Co Co Co Co B B Co Co Co Co B B Co Co Co Co B B Co Co Co Co B B Co Co Co Co B B Co Co Co Co B", "substrate_atoms": 72, "positions_from_the_learned_potential_A": [[-1.59, -4.58, 6.94], [-3.18, -3.67, 8.49], [-1.59, -4.58, 10.05], [-3.17, -3.67, 13.1], [-1.59, -4.58, 14.65], [-3.17, -3.67, 16.21], [-1.59, -4.58, 19.3], [-3.17, -3.67, 20.86], [-1.59, -4.58, 22.41], [-3.17, -3.67, 25.37], [-1.56, -4.56, 26.92], [-3.17, -3.72, 28.49], [-3.18, -1.83, 6.94], [-4.76, -0.92, 8.49], [-3.18, -1.83, 10.05], [-4.76, -0.92, 13.1], [-3.17, -1.83, 14.65], [-4.76, -0.92, 16.21], [-3.17, -1.83, 19.3], [-4.76, -0.92, 20.86], [-3.17, -1.83, 22.41], [-4.77, -0.9, 25.4], [-3.21, -1.86, 26.94], [-4.74, -0.89, 28.56], [-4.76, -4.58, 6.94], [-0.0, -3.67, 8.49], [-4.76, -4.58, 10.05], [0.0, -3.67, 13.1], [-4.76, -4.58, 14.65], [0.0, -3.67, 16.21], [-4.76, -4.58, 19.3], [0.0, -3.67, 20.86], [-4.76, -4.58, 22.41], [0.02, -3.63, 25.38], [-4.75, -4.6, 26.92], [0.06, -3.63, 28.53], [-0.0, -1.83, 6.94], [-1.59, -0.92, 8.49], [-0.0, -1.83, 10.05], [-1.59, -0.92, 13.1], [0.0, -1.83, 14.65], [-1.59, -0.92, 16.21], [0.0, -1.83, 19.3], [-1.59, -0.92, 20.86], [0.0, -1.83, 22.41], [-1.6, -0.92, 25.4], [0.01, -1.82, 26.96], [-1.65, -0.96, 28.52], [-0.0, -7.33, 6.94], [-1.59, -6.42, 8.49], [-0.0, -7.33, 10.05], [-1.59, -6.42, 13.1], [0.0, -7.33, 14.65], [-1.59, -6.42, 16.21], [0.0, -7.33, 19.3], [-1.59, -6.42, 20.86], [0.0, -7.33, 22.41], [-1.57, -6.4, 25.38], [-0.03, -7.33, 26.96], [-1.55, -6.34, 28.56], [-3.18, -7.33, 6.94], [-4.76, -6.42, 8.49], [-3.18, -7.33, 10.05], [-4.76, -6.42, 13.1], [-3.17, -7.33, 14.65], [-4.76, -6.42, 16.21], [-3.17, -7.33, 19.3], [-4.76, -6.42, 20.86], [-3.17, -7.33, 22.41], [-4.76, -6.45, 25.4], [-3.13, -7.32, 26.96], [-4.76, -6.44, 28.48], [1.38, -7.39, 41.06], [-2.65, -1.66, 40.9], [-0.1, -1.24, 40.58], [-3.03, -8.11, 40.56], [-0.48, -7.69, 40.25], [-4.51, -1.96, 40.09], [-3.26, -0.66, 39.11], [-4.91, -7.31, 38.95], [-2.36, -6.89, 38.63], [-1.32, -1.39, 38.61], [-5.12, -0.96, 38.29], [-0.42, -7.61, 38.13], [0.83, -6.31, 37.16], [-3.2, -0.58, 37.0], [-0.65, -0.16, 36.68], [-3.58, -7.04, 36.66], [-1.03, -6.61, 36.34], [-5.06, -0.89, 36.18], [-2.22, -7.83, 35.21], [0.89, -6.23, 35.05], [-3.71, -1.68, 34.73], [-1.87, -0.31, 34.71], [-4.08, -8.13, 34.39], [-0.97, -6.53, 34.23], [-0.51, -1.11, 33.25], [-2.16, -7.75, 33.1], [0.39, -7.33, 32.78], [-4.92, -1.83, 32.76], [-2.37, -1.41, 32.44], [-4.02, -8.05, 32.28], [-2.77, -6.75, 31.3], [-0.45, -1.03, 31.14], [-4.25, -0.6, 30.83], [-0.83, -7.48, 30.8], [-4.63, -7.05, 30.49], [-2.31, -1.33, 30.33], [0.59, -3.27, 41.06], [-1.86, -5.79, 40.9], [0.69, -5.36, 40.58], [-3.82, -3.99, 40.56], [-1.27, -3.57, 40.25], [-3.72, -6.09, 40.09], [-2.47, -4.79, 39.11], [-5.7, -3.19, 38.95], [-3.16, -2.76, 38.63], [-0.52, -5.51, 38.61], [-4.33, -5.09, 38.29], [-1.21, -3.49, 38.13], [0.04, -2.19, 37.16], [-2.41, -4.71, 37.0], [0.14, -4.28, 36.68], [-4.37, -2.91, 36.66], [-1.82, -2.49, 36.34], [-4.27, -5.01, 36.18], [-3.02, -3.71, 35.21], [0.1, -2.11, 35.05], [-2.91, -5.81, 34.73], [-1.07, -4.43, 34.71], [-4.88, -4.01, 34.39], [-1.76, -2.41, 34.23], [0.28, -5.23, 33.25], [-2.96, -3.63, 33.1], [-0.41, -3.2, 32.78], [-4.13, -5.96, 32.76], [-1.58, -5.53, 32.44], [-4.82, -3.93, 32.28], [-3.56, -2.63, 31.3], [0.34, -5.15, 31.14], [-3.46, -4.73, 30.83], [-1.62, -3.35, 30.8], [-5.42, -2.93, 30.49], [-1.52, -5.45, 30.33]], "relaxed_positions_A": [[-1.59, -4.58, 6.94], [-3.18, -3.67, 8.49], [-1.59, -4.58, 10.05], [-3.17, -3.67, 13.1], [-1.59, -4.58, 14.65], [-3.17, -3.67, 16.21], [-1.59, -4.58, 19.3], [-3.17, -3.67, 20.86], [-1.59, -4.58, 22.41], [-3.18, -3.71, 25.38], [-1.57, -4.58, 26.94], [-3.19, -3.77, 28.53], [-3.18, -1.83, 6.94], [-4.76, -0.92, 8.49], [-3.18, -1.83, 10.05], [-4.76, -0.92, 13.1], [-3.17, -1.83, 14.65], [-4.76, -0.92, 16.21], [-3.17, -1.83, 19.3], [-4.76, -0.92, 20.86], [-3.17, -1.83, 22.41], [-4.76, -0.94, 25.4], [-3.2, -1.89, 26.95], [-4.74, -0.91, 28.54], [-4.76, -4.58, 6.94], [-0.0, -3.67, 8.49], [-4.76, -4.58, 10.05], [0.0, -3.67, 13.1], [-4.76, -4.58, 14.65], [0.0, -3.67, 16.21], [-4.76, -4.58, 19.3], [0.0, -3.67, 20.86], [-4.76, -4.58, 22.41], [0.02, -3.66, 25.4], [-4.76, -4.63, 26.93], [0.06, -3.64, 28.56], [-0.0, -1.83, 6.94], [-1.59, -0.92, 8.49], [-0.0, -1.83, 10.05], [-1.59, -0.92, 13.1], [0.0, -1.83, 14.65], [-1.59, -0.92, 16.21], [0.0, -1.83, 19.3], [-1.59, -0.92, 20.86], [0.0, -1.83, 22.41], [-1.61, -0.95, 25.41], [0.01, -1.84, 26.97], [-1.64, -0.98, 28.52], [-0.0, -7.33, 6.94], [-1.59, -6.42, 8.49], [-0.0, -7.33, 10.05], [-1.59, -6.42, 13.1], [0.0, -7.33, 14.65], [-1.59, -6.42, 16.21], [0.0, -7.33, 19.3], [-1.59, -6.42, 20.86], [0.0, -7.33, 22.41], [-1.58, -6.41, 25.39], [-0.02, -7.36, 26.95], [-1.58, -6.36, 28.52], [-3.18, -7.33, 6.94], [-4.76, -6.42, 8.49], [-3.18, -7.33, 10.05], [-4.76, -6.42, 13.1], [-3.17, -7.33, 14.65], [-4.76, -6.42, 16.21], [-3.17, -7.33, 19.3], [-4.76, -6.42, 20.86], [-3.17, -7.33, 22.41], [-4.77, -6.47, 25.4], [-3.16, -7.34, 26.94], [-4.76, -6.49, 28.52], [1.41, -7.3, 41.08], [-2.62, -1.57, 40.92], [-0.07, -1.15, 40.6], [-2.99, -8.02, 40.58], [-0.45, -7.6, 40.26], [-4.48, -1.87, 40.1], [-3.23, -0.57, 39.13], [-4.88, -7.22, 38.97], [-2.33, -6.79, 38.65], [-1.28, -1.3, 38.63], [-5.08, -0.87, 38.31], [-0.39, -7.52, 38.15], [0.87, -6.22, 37.18], [-3.17, -0.49, 37.02], [-0.62, -0.07, 36.7], [-3.54, -6.94, 36.68], [-0.99, -6.52, 36.36], [-5.03, -0.79, 36.2], [-2.19, -7.74, 35.22], [0.97, -6.21, 35.03], [-3.68, -1.63, 34.74], [-1.82, -0.23, 34.74], [-4.07, -8.07, 34.39], [-0.95, -6.46, 34.27], [-0.49, -1.11, 33.29], [-2.08, -7.77, 33.1], [0.4, -7.31, 32.81], [-4.88, -1.8, 32.77], [-2.39, -1.35, 32.52], [-3.94, -8.02, 32.25], [-2.78, -6.81, 31.32], [-0.45, -1.05, 31.18], [-4.34, -0.69, 30.7], [-0.8, -7.54, 30.91], [-4.7, -7.03, 30.6], [-2.36, -1.34, 30.49], [0.62, -3.17, 41.08], [-1.82, -5.69, 40.92], [0.72, -5.27, 40.6], [-3.79, -3.9, 40.58], [-1.24, -3.47, 40.26], [-3.68, -6.0, 40.1], [-2.43, -4.69, 39.13], [-5.67, -3.09, 38.97], [-3.12, -2.67, 38.65], [-0.49, -5.42, 38.63], [-4.29, -5.0, 38.31], [-1.18, -3.39, 38.15], [0.07, -2.09, 37.18], [-2.37, -4.62, 37.02], [0.18, -4.19, 36.7], [-4.34, -2.82, 36.68], [-1.79, -2.39, 36.36], [-4.23, -4.92, 36.2], [-2.98, -3.62, 35.22], [0.18, -2.09, 35.04], [-2.9, -5.75, 34.76], [-1.05, -4.36, 34.72], [-4.89, -3.92, 34.42], [-1.73, -2.34, 34.26], [0.3, -5.2, 33.28], [-2.93, -3.6, 33.08], [-0.42, -3.19, 32.78], [-4.1, -5.9, 32.75], [-1.64, -5.46, 32.52], [-4.81, -3.94, 32.29], [-3.55, -2.59, 31.28], [0.28, -5.22, 31.16], [-3.5, -4.7, 30.77], [-1.59, -3.34, 30.78], [-5.5, -2.99, 30.59], [-1.65, -5.7, 30.45]], "largest_force_eV_per_A": 0.058}, "run_times": ["structure search with the learned potential PET-MAD and D3 (144 atoms): 248 s on 16 vCPUs (AMD EPYC).", "r²SCAN+rVV10 potentials and edges of a bulk crystal in our DFT code (6 atoms): 5 s on 16 vCPUs (Intel Xeon).", "HSE06 band edges of a bulk crystal in our DFT code (6 atoms): 6 s on 16 vCPUs (AMD EPYC).", "r²SCAN+rVV10 relaxation of a slab in our DFT code, 3 runs (72 to 144 atoms): 44 to 3,607 s each on 16 vCPUs (Intel Xeon).", "r²SCAN+rVV10 single point of a slab in our DFT code (144 atoms): 606 s on 60 vCPUs (AMD EPYC).", "r²SCAN+rVV10 single point of a slab in our DFT code, 2 runs (72 atoms): 65 to 604 s each on 16 vCPUs (Intel Xeon)."]}